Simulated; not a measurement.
{"material": "Cmcm CaSO₄(001) on Fm-3m CaF₂(111)", "family": "junctions of semiconductors and insulators", "design": {"substrate": "CaF2", "film": "CaSO4", "fit": 1}, "method": "One abrupt interface between two stoichiometric slabs in vacuum, at 0 K, with the film strained to the substrate. Indices are on the axes of each space group's standard setting. Each crystal was relaxed beforehand in r²SCAN+rVV10 in VASP. The learned potential PET-MAD ranked its faces and endings, and with D3 chose the arrangement, and but for magnetic metals and some other magnets set the film's thinning and inner displacements and each slab's far face, which DFT holds as they are. r²SCAN+rVV10 in our DFT code (PAW, 480 eV, dipole correction) relaxed up to 6 Å on each side of the interface, and the same atoms of each slab alone, for up to three pairs of endings. The values are those of the pair with the highest work of separation less the cost of its two cuts, which is the potential's less what the bare slabs gain in DFT. Band edges are those of the unstrained bulk crystals in HSE06, plus any spin–orbit shift from r²SCAN in VASP, lined up by the atoms' potentials in each slab's middle, and followed to the interface along any field there.", "check_against_measurements": {"summary": "The valence offsets were compared with published measurements on 103 pairs, whatever face was measured, and the conduction offsets on 40, many of them derived from measured gaps. They were 0.91 and 0.93 eV off (root mean square). Half of the valence offsets were within 0.38 eV, but 19 missed by over 1 eV, and the worst by 3.9 eV. Sorted afterwards, those with a face that is said to be made neutral by a partly filled plane, or with a warning of a field, did no better than predicting no change, and those with a gap of over 6 eV were about 1.2 eV off. The work and the dipole are unchecked. About a fifth of the library was added after this comparison: most of its magnets, ordered alloys and semimetals, every crystal of over 24 atoms, and those with Pr, Nd or a noble gas.", "properties": {"valence offset": {"bar": "missed, with a mean error in a change of 0.92 eV, against a bar of 0.35 and 1.76 for predicting no change", "least_change_taken_as_resolved": "0.95 eV"}, "conduction offset": {"bar": "missed, with a mean error in a change of 0.70 eV, against a bar of 0.35 and 1.42 for predicting no change", "least_change_taken_as_resolved": "0.95 eV"}}}, "known_limit": "Our DFT code often warns that a k-mesh, which is shifted off Γ, lacks the crystal's symmetry. For 107 bulk crystals with that warning, the HSE06 gaps were within 0.1 eV of VASP's. Its effect on the slabs is untested.", "warnings": ["Nothing tests how far the two crystals would react in time, or whether this interface could be grown. Other faces, endings or oxygen contents can give very different values."], "caution": "Some of these results are doubtful; see the notes after them.", "substrate": {"formula": "CaF2", "space_group": "Fm-3m", "lattice_lengths_A": [5.427, 5.427, 5.427], "face": "(111)", "cells_in_the_ending": 1, "outer_planes_before_relaxing": "F, Ca at 0.8 Å, F at 1.6 Å", "on_the_relaxed_bare_face": "each element's outermost atom lies at a depth of 0.0 Å for F and 0.8 Å for Ca", "hse06_gap_eV": 9.49, "r2scan_rvv10_gap_without_spin_orbit_coupling_eV": 7.94, "spin_orbit_coupling_included": false, "bare_ionisation_energy_eV": 9.66, "bare_electron_affinity_eV": 0.16}, "film": {"formula": "CaSO4", "space_group": "Cmcm", "lattice_lengths_A": [6.945, 6.18, 6.971], "face": "(001)", "cells_in_the_ending": 1, "outer_planes_before_relaxing": "O, CaSO₂ at 1.2 Å, O at 2.4 Å", "on_the_relaxed_bare_face": "each element's outermost atom lies at a depth of 0.0 Å for O, 1.1 Å for S and 1.2 Å for Ca", "note": "The lattice lengths are the unstrained crystal's, and the bare levels the strained film's.", "hse06_gap_eV": 8.22, "r2scan_rvv10_gap_without_spin_orbit_coupling_eV": 6.95, "spin_orbit_coupling_included": false, "bare_ionisation_energy_eV": 8.52, "bare_electron_affinity_eV": 0.31}, "fit": "3 cells of CaSO₄(001) on 5 of CaF₂(111), with [100] along [1-21], in 63.8 Å² and 198 atoms; the film is strained by +3.5% and −4.3% in the plane and −0.3% along its normal", "values": {"valence_offset_eV": 1.15, "conduction_offset_eV": -0.12, "work_of_separation_J_per_m2": 0.62, "shortest_distance_across_A": 2.13, "interface_dipole_eV": 0.02, "alignment": "between types I and II, as the two conduction edges are nearly level"}, "standard_errors": {}, "definitions": {"valence_offset_eV": "The film's valence edge less the substrate's.", "conduction_offset_eV": "The film's conduction edge less the substrate's.", "work_of_separation_J_per_m2": "The energy to part the interface into two relaxed slabs, with the film still strained.", "shortest_distance_across_A": "The shortest distance between an atom of the substrate and one of the film.", "interface_dipole_eV": "How far joining raises the film's levels against the substrate's, from where a common vacuum level puts them."}, "search": ["the learned potential PET-MAD, with D3's dispersion, relaxed 32 placings, and has a work of separation of 0.60 J/m² for this one", "CaF₂ ends, before relaxing and in one cell of its face, in F, Ca at 0.8 Å, F at 1.6 Å", "CaSO₄ ends, before relaxing and in one cell of its face, in O, CaSO₂ at 1.2 Å, O at 2.4 Å"], "other_endings": [], "bonding": "shortest distance across 2.13 Å (Ca–F, the film's atom first); contacts within 1.17 times their covalent radii and 0.7 Å of both atoms' shortest: Ca–F 4.7 per nm² at 2.13–2.32 Å, O–Ca 6.3 per nm² at 2.48–2.61 Å", "structure": {"cell_A": [[0.0, 6.647, 0.0], [-9.593, -3.323, 0.0], [0.0, 0.0, 51.84]], "symbols": "F Ca F F Ca F F Ca F F Ca F F Ca F F Ca F F Ca F F Ca F F Ca F F Ca F F Ca F F Ca F F Ca F F Ca F F Ca F F Ca F F Ca F F Ca F F Ca F F Ca F F Ca F F Ca F F Ca F F Ca F F Ca F F Ca F F Ca F F Ca F F Ca F F Ca F O Ca S O O O O Ca S O O O O Ca S O O O O Ca S O O O O Ca S O O O O Ca S O O O O Ca S O O O O Ca S O O O O Ca S O O O O Ca S O O O O Ca S O O O O Ca S O O O O Ca S O O O O Ca S O O O O Ca S O O O O Ca S O O O O Ca S O O O O Ca S O O O", "substrate_atoms": 90, "positions_from_the_learned_potential_A": [[-7.67, 0.0, 6.72], [-5.75, 1.11, 7.53], [-7.67, 2.22, 8.32], [-5.76, 1.11, 9.86], [-7.68, 2.21, 10.64], [-7.67, -0.0, 11.43], [-7.67, 2.22, 13.0], [-7.67, 0.0, 13.79], [-5.76, 1.11, 14.57], [-7.67, 0.0, 16.14], [-5.76, 1.11, 16.92], [-7.67, 2.22, 17.7], [-5.72, 1.12, 19.29], [-7.66, 2.19, 20.05], [-7.64, 0.0, 20.82], [-7.53, 2.14, 22.42], [-7.91, -0.01, 23.21], [-5.88, 1.21, 24.36], [-3.83, 0.0, 6.72], [-1.92, 1.11, 7.53], [-3.83, 2.22, 8.32], [-1.92, 1.11, 9.86], [-3.84, 2.21, 10.64], [-3.84, -0.0, 11.43], [-3.84, 2.22, 13.0], [-3.84, 0.0, 13.79], [-1.92, 1.11, 14.57], [-3.84, 0.0, 16.14], [-1.92, 1.11, 16.92], [-3.84, 2.22, 17.7], [-1.95, 1.12, 19.3], [-3.85, 2.22, 20.1], [-3.86, -0.05, 20.93], [-3.98, 2.25, 22.53], [-4.0, 0.09, 23.35], [-0.3, 1.81, 24.53], [-5.75, 3.33, 6.72], [-3.84, 4.43, 7.53], [-5.75, -1.11, 8.32], [-3.84, 4.43, 9.86], [-5.76, -1.11, 10.64], [-5.76, 3.32, 11.43], [-5.76, -1.11, 13.0], [-5.76, 3.32, 13.79], [-3.84, 4.43, 14.57], [-5.76, 3.32, 16.14], [-3.84, 4.43, 16.92], [-5.76, -1.11, 17.7], [-3.83, 4.44, 19.27], [-5.76, -1.1, 20.08], [-5.74, 3.37, 20.88], [-5.75, -1.03, 22.52], [-5.8, 3.4, 23.22], [-3.21, 4.63, 24.15], [-9.59, -3.32, 6.72], [-7.67, -2.22, 7.53], [-9.59, -1.11, 8.32], [-7.67, -2.22, 9.86], [-0.0, 2.21, 10.64], [-9.59, 3.32, 11.43], [-9.59, -1.11, 13.0], [0.0, 0.0, 13.79], [-7.67, -2.22, 14.57], [0.0, 0.0, 16.14], [-7.67, -2.22, 16.92], [-9.59, -1.11, 17.7], [-7.66, -2.23, 19.27], [-9.59, -1.12, 19.99], [-9.57, 3.22, 20.78], [-9.49, -1.24, 22.15], [-9.43, 3.33, 23.1], [-7.63, -2.23, 23.84], [-1.91, 3.33, 6.72], [-9.59, 1.11, 7.53], [-1.91, 5.54, 8.32], [-9.59, 1.11, 9.86], [-1.92, 5.54, 10.64], [-1.92, 3.32, 11.43], [-1.92, 5.54, 13.0], [-1.92, 3.32, 13.79], [-9.59, 1.11, 14.57], [-1.92, 3.32, 16.14], [0.0, 4.43, 16.92], [-1.92, 5.54, 17.7], [-0.03, 4.39, 19.25], [-1.92, 5.55, 20.08], [-2.01, 3.38, 20.94], [-1.95, 0.46, 22.68], [-1.84, 2.84, 23.21], [-0.39, 4.5, 23.03], [-6.26, 1.3, 45.12], [-2.08, 1.31, 43.91], [-5.34, 1.3, 43.99], [-4.42, 0.13, 44.01], [-4.43, 2.48, 44.01], [-6.15, 1.3, 42.74], [-2.43, 1.31, 41.65], [-6.49, 1.31, 40.47], [-3.31, 1.31, 40.46], [-4.2, 2.49, 40.45], [-4.2, 0.13, 40.45], [-2.42, 1.32, 39.28], [-6.15, 1.3, 38.16], [-2.06, 1.28, 36.98], [-5.26, 1.29, 36.98], [-4.36, 0.11, 36.98], [-4.36, 2.46, 36.98], [-6.15, 1.3, 35.81], [-2.42, 1.32, 34.68], [-6.51, 1.33, 33.51], [-3.31, 1.33, 33.51], [-4.21, 2.5, 33.51], [-4.21, 0.16, 33.5], [-2.42, 1.32, 32.33], [-6.15, 1.3, 31.21], [-2.09, 1.32, 29.98], [-5.28, 1.31, 30.02], [-4.37, 0.14, 30.01], [-4.4, 2.49, 30.01], [-6.19, 1.29, 28.85], [-2.3, 1.29, 27.54], [-6.49, 1.32, 26.55], [-3.38, 1.34, 26.52], [-4.3, 2.45, 26.87], [-4.17, 0.09, 26.53], [-2.85, 1.55, 25.17], [-3.07, 4.63, 45.12], [-8.47, 1.31, 43.91], [-2.14, 4.63, 43.99], [-1.23, 3.46, 44.01], [-1.23, 5.8, 44.01], [-2.95, 4.63, 42.74], [-8.83, 1.31, 41.65], [-3.29, 4.63, 40.47], [-0.11, 4.64, 40.46], [-1.0, 5.81, 40.45], [-1.0, 3.46, 40.45], [-8.81, 1.32, 39.28], [-2.95, 4.62, 38.16], [-8.45, 1.28, 36.98], [-2.06, 4.61, 36.98], [-1.16, 3.44, 36.98], [-1.16, 5.78, 36.98], [-2.95, 4.62, 35.81], [-8.81, 1.32, 34.68], [-3.32, 4.65, 33.51], [-0.11, 4.65, 33.51], [-1.02, 5.83, 33.51], [-1.01, 3.48, 33.5], [-8.81, 1.32, 32.33], [-2.95, 4.62, 31.21], [-8.48, 1.33, 30.0], [-2.07, 4.65, 30.02], [-1.18, 3.47, 30.03], [-1.18, 5.83, 30.02], [-2.93, 4.66, 28.82], [-8.89, 1.37, 27.69], [-3.3, 4.58, 26.46], [-0.04, 4.72, 26.41], [-0.83, 5.96, 26.24], [-1.02, 3.61, 26.41], [-8.64, 1.28, 25.33], [-9.46, -2.02, 45.12], [-5.27, 4.63, 43.91], [-8.54, -2.02, 43.99], [-7.62, 3.46, 44.01], [-7.62, -0.84, 44.01], [-9.35, -2.02, 42.74], [-5.63, 4.64, 41.65], [-0.1, 1.31, 40.47], [-6.51, -2.01, 40.46], [-7.4, -0.83, 40.45], [-7.39, 3.46, 40.45], [-5.62, 4.64, 39.28], [-9.35, -2.02, 38.16], [-5.25, 4.61, 36.98], [-8.45, -2.03, 36.98], [-7.55, 3.44, 36.98], [-7.55, -0.87, 36.98], [-9.35, -2.03, 35.81], [-5.62, 4.64, 34.68], [-0.12, 1.33, 33.51], [-6.51, -2.0, 33.51], [-7.41, -0.82, 33.51], [-7.41, 3.48, 33.5], [-5.62, 4.64, 32.33], [-9.35, -2.02, 31.21], [-5.26, 4.64, 30.04], [-8.45, -2.0, 30.04], [-7.56, 3.47, 30.02], [-7.57, -0.82, 30.05], [-9.34, -1.99, 28.86], [-5.63, -1.92, 27.8], [-9.59, -1.87, 26.6], [-6.45, -2.03, 26.58], [-7.3, -0.83, 26.43], [-7.38, 3.47, 26.67], [-5.52, 4.47, 25.45]], "relaxed_positions_A": [[-7.67, 0.0, 6.72], [-5.75, 1.11, 7.53], [-7.67, 2.22, 8.32], [-5.76, 1.11, 9.86], [-7.68, 2.21, 10.64], [-7.67, -0.0, 11.43], [-7.67, 2.22, 13.0], [-7.67, 0.0, 13.79], [-5.76, 1.11, 14.57], [-7.67, 0.0, 16.14], [-5.76, 1.11, 16.92], [-7.67, 2.22, 17.7], [-5.72, 1.11, 19.28], [-7.66, 2.18, 20.06], [-7.65, -0.01, 20.81], [-7.53, 2.13, 22.41], [-7.94, -0.03, 23.21], [-5.86, 1.23, 24.35], [-3.83, 0.0, 6.72], [-1.92, 1.11, 7.53], [-3.83, 2.22, 8.32], [-1.92, 1.11, 9.86], [-3.84, 2.21, 10.64], [-3.84, -0.0, 11.43], [-3.84, 2.22, 13.0], [-3.84, 0.0, 13.79], [-1.92, 1.11, 14.57], [-3.84, 0.0, 16.14], [-1.92, 1.11, 16.92], [-3.84, 2.22, 17.7], [-1.94, 1.11, 19.28], [-3.84, 2.21, 20.1], [-3.84, -0.06, 20.92], [-3.97, 2.23, 22.52], [-4.01, 0.08, 23.36], [-0.23, 1.9, 24.51], [-5.75, 3.33, 6.72], [-3.84, 4.43, 7.53], [-5.75, -1.11, 8.32], [-3.84, 4.43, 9.86], [-5.76, -1.11, 10.64], [-5.76, 3.32, 11.43], [-5.76, -1.11, 13.0], [-5.76, 3.32, 13.79], [-3.84, 4.43, 14.57], [-5.76, 3.32, 16.14], [-3.84, 4.43, 16.92], [-5.76, -1.11, 17.7], [-3.83, 4.43, 19.26], [-5.75, -1.1, 20.08], [-5.74, 3.37, 20.87], [-5.74, -1.03, 22.5], [-5.78, 3.39, 23.21], [-3.2, 4.63, 24.13], [-9.59, -3.32, 6.72], [-7.67, -2.22, 7.53], [-9.59, -1.11, 8.32], [-7.67, -2.22, 9.86], [-0.0, 2.21, 10.64], [-9.59, 3.32, 11.43], [-9.59, -1.11, 13.0], [0.0, 0.0, 13.79], [-7.67, -2.22, 14.57], [0.0, 0.0, 16.14], [-7.67, -2.22, 16.92], [-9.59, -1.11, 17.7], [-7.66, -2.23, 19.26], [-9.59, -1.12, 19.98], [-9.58, 3.2, 20.78], [-9.49, -1.25, 22.13], [-9.43, 3.31, 23.12], [-7.62, -2.24, 23.78], [-1.91, 3.33, 6.72], [-9.59, 1.11, 7.53], [-1.91, 5.54, 8.32], [-9.59, 1.11, 9.86], [-1.92, 5.54, 10.64], [-1.92, 3.32, 11.43], [-1.92, 5.54, 13.0], [-1.92, 3.32, 13.79], [-9.59, 1.11, 14.57], [-1.92, 3.32, 16.14], [0.0, 4.43, 16.92], [-1.92, 5.54, 17.7], [-0.03, 4.39, 19.24], [-1.92, 5.54, 20.06], [-2.01, 3.37, 20.93], [-1.96, 0.48, 22.73], [-1.84, 2.84, 23.21], [-0.4, 4.5, 22.97], [-6.28, 1.34, 45.09], [-2.09, 1.34, 43.88], [-5.36, 1.34, 43.96], [-4.44, 0.17, 43.98], [-4.44, 2.52, 43.98], [-6.17, 1.34, 42.71], [-2.45, 1.35, 41.62], [-6.51, 1.35, 40.44], [-3.32, 1.35, 40.43], [-4.22, 2.53, 40.43], [-4.21, 0.17, 40.43], [-2.43, 1.35, 39.25], [-6.16, 1.34, 38.13], [-2.07, 1.32, 36.95], [-5.27, 1.33, 36.95], [-4.37, 0.15, 36.95], [-4.37, 2.49, 36.95], [-6.16, 1.34, 35.78], [-2.43, 1.36, 34.65], [-6.53, 1.37, 33.48], [-3.33, 1.37, 33.48], [-4.23, 2.54, 33.48], [-4.23, 0.2, 33.48], [-2.43, 1.35, 32.3], [-6.16, 1.34, 31.18], [-2.11, 1.34, 29.97], [-5.3, 1.34, 29.99], [-4.39, 0.17, 29.98], [-4.4, 2.52, 29.97], [-6.2, 1.32, 28.82], [-2.31, 1.33, 27.54], [-6.49, 1.35, 26.53], [-3.37, 1.37, 26.51], [-4.3, 2.48, 26.8], [-4.18, 0.12, 26.53], [-2.8, 1.53, 25.17], [-3.08, 4.66, 45.09], [-8.49, 1.34, 43.88], [-2.16, 4.67, 43.96], [-1.24, 3.49, 43.98], [-1.24, 5.84, 43.98], [-2.97, 4.67, 42.71], [-8.84, 1.35, 41.62], [-3.31, 4.67, 40.44], [-0.13, 4.67, 40.43], [-1.02, 5.85, 40.43], [-1.01, 3.49, 40.43], [-8.83, 1.35, 39.25], [-2.97, 4.66, 38.13], [-8.47, 1.32, 36.95], [-2.07, 4.65, 36.95], [-1.17, 3.47, 36.95], [-1.17, 5.82, 36.95], [-2.97, 4.66, 35.78], [-8.83, 1.36, 34.65], [-3.33, 4.69, 33.48], [-0.13, 4.69, 33.48], [-1.03, 5.86, 33.48], [-1.03, 3.52, 33.48], [-8.83, 1.35, 32.3], [-2.97, 4.66, 31.18], [-8.5, 1.36, 29.98], [-2.09, 4.67, 29.99], [-1.2, 3.49, 29.98], [-1.2, 5.85, 30.0], [-2.96, 4.68, 28.79], [-8.89, 1.42, 27.65], [-3.31, 4.61, 26.45], [-0.04, 4.76, 26.37], [-0.83, 6.0, 26.19], [-1.03, 3.65, 26.38], [-8.64, 1.3, 25.29], [-9.48, -1.98, 45.09], [-5.29, 4.67, 43.88], [-8.55, -1.98, 43.96], [-7.64, 3.49, 43.98], [-7.64, -0.81, 43.98], [-9.36, -1.98, 42.71], [-5.65, 4.68, 41.62], [-0.11, 1.35, 40.44], [-6.52, -1.97, 40.43], [-7.41, -0.8, 40.43], [-7.41, 3.49, 40.43], [-5.63, 4.68, 39.25], [-9.36, -1.98, 38.13], [-5.27, 4.65, 36.95], [-8.47, -2.0, 36.95], [-7.57, 3.47, 36.95], [-7.57, -0.83, 36.95], [-9.36, -1.99, 35.78], [-5.63, 4.68, 34.65], [-0.13, 1.37, 33.48], [-6.52, -1.96, 33.48], [-7.43, -0.78, 33.48], [-7.42, 3.52, 33.48], [-5.63, 4.68, 32.3], [-9.36, -1.98, 31.18], [-5.28, 4.67, 30.02], [-8.47, -1.97, 30.01], [-7.58, 3.5, 30.0], [-7.59, -0.79, 30.02], [-9.35, -1.96, 28.83], [-5.64, -1.9, 27.76], [-9.61, -1.83, 26.59], [-6.45, -2.0, 26.54], [-7.32, -0.8, 26.4], [-7.38, 3.5, 26.6], [-5.52, 4.53, 25.4]], "largest_force_eV_per_A": 0.077}, "notes_on_the_results": {"warnings": ["The joined cell has rearranged, moving an atom of F in CaF₂ by 1.9 Å, and another search could end elsewhere."]}, "run_times": ["structure search with the learned potential PET-MAD and D3 (198 atoms): 1,071 s on 16 vCPUs (AMD EPYC).", "r²SCAN+rVV10 potentials and edges of a bulk crystal in our DFT code, 2 runs (3 to 12 atoms): 5 to 9 s each on 16 vCPUs (AMD EPYC, Intel Xeon).", "HSE06 band edges of a bulk crystal in our DFT code, 2 runs (3 to 12 atoms): 5 to 8 s each on 16 vCPUs (AMD EPYC, Intel Xeon).", "r²SCAN+rVV10 relaxation of a slab in our DFT code, 3 runs (90 to 198 atoms): 96 to 1,239 s each on 16 vCPUs (Intel Xeon).", "r²SCAN+rVV10 single point of a slab in our DFT code, 3 runs (90 to 198 atoms): 51 to 216 s each on 16 vCPUs (Intel Xeon)."]}